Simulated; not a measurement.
{"property": "nucleation of a metal on a surface: a small cluster, flat against heaped", "metal": "Rh", "atoms": 3, "substrate": "bare cubic TaN(100), distorted", "series": ["Rh clusters on bare cubic TaN(100), distorted, by the number of atoms", "Clusters of 3 atoms on bare cubic TaN(100), distorted, by the metal", "Clusters of 3 Rh atoms, by the substrate"], "slab": "The slab was cut from the bulk crystal, with 3 atomic layers. The lowest is held at the bulk's places. Its cell has 96 atoms. Real cubic TaN has vacancies. This perfect, thin slab distorts, which in r²SCAN+rVV10 lifts one top N in four and lowers the energy by about 0.17 eV for each top Ta. That pattern is this cell's, not a measured one, and another functional or an adsorbate can change it. ", "method": "Plane-wave PAW DFT, with a dipole correction, a 3×3 k-mesh and 0.15 eV of Gaussian smearing, from which the energies are extrapolated to none. PBEsol (cutoff 510 eV) chose the structures. r²SCAN+rVV10 (510 eV) and RPBE (510 eV) relaxed those again wherever they give a value, with no wider search. All are on r²SCAN+rVV10's lattice. In the DFT code each final energy had a search for lower electronic states with collinear spins, which doesn't try every magnetic order. There is no spin–orbit, zero-point or thermal term, and no vibrations were calculated. The free atom is in each method's lowest state, which needn't be the real atom's.", "search": "The learned potentials PET-MAD-S v1.6.0 and PET-OMat-S v1.0.0 (with D3) and a third one relaxed 370 random, grown and altered starts, and any that split or came within 4.3 Å of its periodic image was dropped. PBEsol at 450 eV on a 2×2 k-mesh shifted off Γ began to relax 18 of their low structures, and went on with 9, of which 3 had the full settings. A potential also chose some of the relaxations' steps, but every structure here ends on DFT's own forces (at most 0.06 eV/Å, or 0.08 in the other relaxed methods).", "definitions": "A cluster is heaped if an atom sits on top of others, or stands over 1.2 Å above one and clearly further from the slab, so an upright one counts. Any other is called flat, and can be tilted, puckered or even three-dimensional. Either may be a saddle. One under which a bond of the slab has parted counts apart, as reacted. Reactions, alloying and defects weren't searched for. But for their difference, the energies are of the lower of flat and heaped, and a positive binding is a gain.", "known_errors": "This method missed our own marks against measurements. In r²SCAN+rVV10, dimers' binding on metals had a median error of 47% (0.09 eV; always guessing the measured median gives 34%), too strong in 6 of 14, with the right sign in 10 of 11 changes over 0.1 eV. Lone atoms' binding, nearly all on metals, had a median error of 26% (0.53 eV; always guessing the measured median gives 15%), too strong in 21 of 26, with the right sign in 48 of 62 changes over 0.1 eV. Whether the flat cluster of six is the lower gave the observed wetting in 50 of 59 pairs, and wrongly said 'wets' in 9 and 'does not wet' in 0, while guessing that metals alone are wetted gets 50. No nitride, silica or passivated face was among these. A search of twice the effort from another seed, on 25 random pairs of this sort, ended over 0.1 eV lower for 8 of 129 structures and as much higher for 1 (by at most 1.2 eV, or 11% of that one's binding against free atoms). It found 6 forms that the first hadn't, and missed 3. With a denser mesh (and a metal one layer thicker) or a wider sheet, the binding per atom of 12 clusters of four against free atoms moved by at most 0.09 eV (2%). Heaped less flat moved by at most 0.11 eV (10% of its mean size), but for one case whose new search missed the lowest heap, by 2.0 eV.", "doubts": ["Some of these results are doubtful; see the notes after them."], "energies_eV": {"binding per atom, against lone adatoms": {"PBEsol": 0.3, "r²SCAN+rVV10": 0.18}, "binding of the last atom, against a lone adatom": {"PBEsol": 0.5, "r²SCAN+rVV10": 0.23}, "energy per atom over the bulk metal": {"PBEsol": 1.14, "r²SCAN+rVV10": 1.13}, "binding per atom, against free atoms": {"PBEsol": 5.54, "r²SCAN+rVV10": 4.66}}, "agreement_on_the_sign": {"binding per atom, against lone adatoms": "all 2 methods agree"}, "changes_of_form": ["In RPBE the flat cluster pulled atoms of this thin slab's middle layer off the held one, so its energy there isn't used."], "forms_not_found": {"heaped": "Of the heaped structures that PBEsol followed, 6 became flat and 1 reacted with the surface."}, "structures_in_PBEsol": {"surface_cell_ang": [[12.41, 0.0], [0.0, 12.41]], "flat": {"shape": "a line", "raised_atoms": 0, "distances_between_neighbours_ang": [2.64, 2.64], "each_atom's_nearest_in_the_slab_ang": ["N 1.95", "N 1.93", "N 1.95"], "heights_over_the_clean_slab's_highest_atom_but_H_ang": [1.43, 1.48, 1.43], "largest_move_of_a_slab_atom_but_H_ang": 0.25, "bader_charge_e": -1.06, "atoms'_Hirshfeld_moments_muB": [0.0, 0.0, 0.0], "moment_of_the_cell_muB": 0.0, "work_function_eV": 3.78, "binding_within_the_cluster_lifted_off_and_frozen_eV": 5.02, "binding_of_that_frozen_cluster_to_the_slab_eV": 11.6, "distance_to_its_periodic_image_ang": 7.1, "atoms_from_its_middle_ang": ["Rh 0.05 -2.64 -0.02", "Rh -0.10 0.00 0.03", "Rh 0.05 2.64 -0.02"], "nearest_slab_atoms_ang": ["N 0.08 -0.01 -1.89", "N -0.04 3.24 -1.87", "N -0.04 -3.26 -1.86", "Ta 1.70 -1.57 -1.72", "Ta 1.70 1.55 -1.72", "Ta -1.68 -1.51 -1.70", "Ta -1.68 1.50 -1.70", "Ta 1.64 4.64 -1.82", "Ta 1.64 -4.66 -1.82", "Ta -1.64 4.73 -1.83", "Ta -1.64 -4.75 -1.83"]}}, "lone_adatom": {"binding_against_the_free_atom_eV": {"PBEsol": 5.24, "r²SCAN+rVV10": 4.48, "RPBE": 3.85}, "in_PBEsol": {"each_atom's_nearest_in_the_slab_ang": ["N 1.95"], "heights_over_the_clean_slab's_highest_atom_but_H_ang": [1.4], "largest_move_of_a_slab_atom_but_H_ang": 0.28, "bader_charge_e": -0.43, "atoms'_Hirshfeld_moments_muB": [0.0], "moment_of_the_cell_muB": 0.0, "work_function_eV": 3.46}}, "free_atom's_unpaired_electrons": {"PBEsol": 3.0, "r²SCAN+rVV10": 3.0, "RPBE": 3.0}, "bulk_metal_cohesive_energy_eV": {"PBEsol": 6.67, "r²SCAN+rVV10": 5.79, "RPBE": 4.99}, "clean_slab_in_PBEsol": {"work_function_eV": 3.39}, "other_runs": "Those of the lone adatom, the clean slab and the other references are in this pair's record of two atoms, and each smaller cluster's in its own.", "notes_on_the_results": {"doubts": ["The clean slab is magnetic in r²SCAN+rVV10, which may be an artefact, and the energies there include whatever of that magnetism the metal quenches."]}, "run_times": ["relaxations with a learned potential, and not DFT, 3 runs (99 atoms): 1 to 17 s each on one shared H100.", "search for a cluster's structures on the learned potential PET-MAD-S v1.6.0 (99 atoms): 559 s on 8 vCPUs (AMD EPYC).", "search for a cluster's structures on the learned potential PET-OMat-S v1.0.0 (99 atoms): 430 s on 8 vCPUs (AMD EPYC).", "PBEsol points of a first look at a cluster, in the DFT code, 2 runs (99 atoms): 251 to 281 s each on 16 vCPUs (AMD EPYC).", "PBEsol points of a first look at a cluster (first steps chosen on PET-OMat-S v1.0.0, corrected to them), in the DFT code, 9 runs (99 atoms): 157 to 373 s each on 16 vCPUs (AMD EPYC, Intel Xeon).", "PBEsol points of a first look at a cluster (first steps chosen on PET-MAD-S v1.6.0, corrected to them), in the DFT code, 7 runs (99 atoms): 219 to 375 s each on 16 vCPUs (AMD EPYC, Intel Xeon).", "PBEsol points that relax a cluster (first steps chosen on PET-MAD-S v1.6.0, corrected to them), in the DFT code, 3 runs (99 atoms): 285 to 516 s each on 8 vCPUs (AMD EPYC).", "PBEsol points that relax a cluster, in the DFT code (99 atoms): 300 s on 8 vCPUs (AMD EPYC).", "PBEsol points that relax a cluster (first steps chosen on PET-OMat-S v1.0.0, corrected to them), in the DFT code (99 atoms): 701 s on 8 vCPUs (AMD EPYC).", "PBEsol points that relax a cluster, with the search for lower states (first steps chosen on PET-MAD-S v1.6.0, corrected to them), in the DFT code, 2 runs (99 atoms): 816 to 1,179 s each on 32 vCPUs (AMD EPYC).", "PBEsol points that relax a cluster, with the search for lower states (first steps chosen on PET-OMat-S v1.0.0, corrected to them), in the DFT code (99 atoms): 787 s on 32 vCPUs (Intel Xeon).", "PBEsol points that relax a cluster, with the search for lower states, in the DFT code (99 atoms): 825 s on 32 vCPUs (AMD EPYC).", "PBEsol points that relax a cluster (first steps chosen on PET-OMat-S v1.0.0, corrected to them), in the DFT code, 2 runs (99 atoms): 1,067 to 1,264 s each on 16 vCPUs (AMD EPYC).", "r²SCAN+rVV10 points that relax a cluster, with the search for lower states (first steps chosen on PET-MAD-S v1.6.0, corrected to them), in the DFT code (99 atoms): 3,766 s on 32 vCPUs (AMD EPYC).", "RPBE points that relax a cluster, with the search for lower states (first steps chosen on PET-MAD-S v1.6.0, corrected to them), in the DFT code (99 atoms): 3,128 s on 32 vCPUs (AMD EPYC).", "PBEsol single points of a cluster lifted off its slab, with the search for lower states, in the DFT code (3 atoms): 67 s on 8 vCPUs (AMD EPYC)."]}